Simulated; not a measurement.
{"film": "amorphous In–Ge oxide (In:Ge = 5:1)", "defect": "an oxygen vacancy", "series": "Oxygen vacancies in amorphous In–Ge oxide (In:Ge = 5:1), from site to site", "method": "Plane-wave PAW DFT in our DFT code, at the one k-point (¼, ¼, ¼) and at the film's own fixed lattice. r²SCAN found the structures, with the middle of a smooth cutoff at 330 eV in the searches and then at 540 eV. HSE06, DD-PBE0 and HISS are single points at those structures, at 510 eV. DD-PBE0 has 1/ε∞ = 0.26 of exact exchange, by the film's calculated ε∞, and HISS is a double range-separated hybrid. An even number of electrons was relaxed without spin, and then tested for a lower magnetic state in r²SCAN, but in the hybrids only at saddles with a narrow gap. \"HSE06, relaxed\" is no single point, but has each structure converged again in HSE06. At each charge DFT relaxed starting structures about the site, and for a full shell that stayed there a learned potential proposed more. The lowest form at the site was taken, which needn't be the lowest in the cell. Where hops were searched, it then settled, step by step, into any lower minimum that it reaches with its electrons kept, either over less than 0.2 eV or, if that minimum is no hop away, by a way no higher than its lowest hop. Values are for the settled form unless they say otherwise. A vacancy lies at that O site of the perfect film which is left over when all O are matched to those by the least movement, so it can move while trapped electrons stay on some of the same metals. An ionised one often settles at another site, and its main level then includes that move. Annealing, which wasn't done, would let an ionised one find lower sites and the glass close up further about it, and so raise its levels. Where no other start held two electrons, some moved metals or an O by 1 to 3 Å to make room for them, and how fast such a form arises is unknown. A hop moves an O or H by over 1.5 Å to another site, or changes what an H is bonded to. It keeps any trapped electrons at every minimum and saddle on its way, and in r²SCAN has a barrier back of at least 0.15 eV. Its barrier is r²SCAN's highest saddle over the start, with no zero-point energy or correction for images. Where it has several, those within 0.1 eV of that one were tested too, and some lower ones, as where its prefactor is large. Its rate adds the waiting time over any of them that lengthens the wait by a quarter or more in some method. An untested one may still be the slowest. A rate is along that one way, and counts no time in any minimum but the start. A hop's end may fall further. A single hop may be undone, so these aren't the activation energies of diffusion. Climbing-image nudged elastic bands (NEBs) ran towards the likeliest neighbouring minima. A saddle was sought at each hump, and any that converged was relaxed down both sides, until saddles, or NEBs with no hump, joined the two ends, or a few rounds had run. The lowest hops found are given, with each sort of end in turn. Rates are from harmonic transition-state theory with quantum modes and no thermal expansion, times Skodje and Truhlar's tunnelling factor for a parabolic barrier. A prefactor is one saddle's rate divided by exp(−barrier/kT), so it includes the zero-point energy, which the barrier leaves out. Every method's rate has r²SCAN's prefactor, in which any other mode within 15 cm⁻¹ of zero counts as 15. The modes are the whole cell's, at the lower cutoff. Structures and charges are r²SCAN's. A metal counts as bonded to O and to H within 2.65 and 2.45 Å for In and 2.35 and 2.1 Å for Ge. A bond to O is broken or made if it passes that by 0.15 Å on both sides. Coordinates are in Å from the O, the vacant site, the H or the middle of two H.", "film's_making": "The film is modelled by 6 cubic and periodic cells of 155 atoms, with no surface and no hydrogen of their own. They're fully oxidised (In at +3, Ge at +4), so no cation dopes them, and they have no carriers. A learned potential cooled each from a melt, at 30 K/ps from 1,900 to 700 K, at no pressure. Its cations began mixed at random, and cells so small can't show whether they would separate. 1 more of this film's cells was dropped for beginning to crystallise. r²SCAN relaxed the cells to zero pressure, though a cube keeps a shear stress, mostly of 1 to 2 GPa, and aged them: it put a vacancy (neutral, and +2) or a proton at each O, or a hydride beside each metal atom, relaxed, undid that and relaxed again, and kept forms that were over 0.04 eV lower with no O–O or metal–metal bond. A wider search can still find lower ones. A sputtered or ALD film isn't made so, and its structure may differ.", "known_errors": "A random sample of defects was repeated, across some tens of amorphous oxides of In or Sn with various other cations. At the same structures, 55 r²SCAN barriers differed in VASP by 0.04 eV (root mean square; 5% of their mean). Against the RPA at the same structures, 227 barriers differed by 14% of their mean in r²SCAN, 8% in HSE06, 7% in DD-PBE0 and 18% in HISS (root mean squares). On average r²SCAN's were 7% lower, and HISS's 7% higher. The following tests are of the same methods in amorphous In–Ga–Zn oxides, and not in this film. At 34 sites r²SCAN's search was repeated with twice the effort and another seed. Of their 50 lowest barriers, 37 stayed within 0.05 eV. The rest moved by a median of 24%, and three several-fold, mostly as the defect began in another form. At the full cutoff and with opposite finite differences, 12 hops' r²SCAN prefactors moved by 0.08 of a decade (root mean square; 20%), but the harmonic approximation itself wasn't tested. Converged again in cells eight times as large, in r²SCAN at the lower cutoff, 61 barriers moved by 0.10 eV (root mean square; 12% of their mean), and most where the defect rearranges the film widely. Nine more had saddles whose filled level lay over r²SCAN's conduction edge or within 0.3 eV of it, and at least four of those ionised. Even with their electrons kept at the defect, the nine fell by 25% on average (17% in HSE06 at those structures), and two by over 75%. ", "lab_check": "Nothing that this method gives for defects in this film has been checked against measurements. Against six measured amorphous oxides with Sn or Mg, HSE06's gaps were on average 31% too narrow, and HISS's and DD-PBE0's 12 and 15% off (root mean squares). What follows is of the same method in oxides of In, Ga and Zn alone. We found no measured barrier or rate that is known to be this defect's, so these values are unchecked. Models of films' anneals and transistors' drift that were built on like calculations have missed their tests against measurements.", "cell": {"atoms": "In50 Ge10 O95", "side_Å": 12.72, "film's_density_g/cm³": 6.45}, "site": "cell 2, site 125 (In4), an O that was chosen at random, apart from its cell's others", "charges": [{"charge": "+2", "start": {"vacant_O_site_in_the_perfect_film": {"its_metals_(and_how_many_O_each_has)": "In at 2.12 Å (6 O), In at 2.15 Å (6 O), In at 2.21 Å (6 O), In at 2.36 Å (6 O)", "Bader_charge_e": -1.3, "electron's_potential_energy_over_the_mean_at_O_eV": 0.17}}, "search": "12 relaxations at neighbouring places, 39 NEBs and 35 saddles", "hops": [{"hop": "the vacancy moves", "saddles_on_the_way": 3, "film's_change": {"furthest_move": "O by 2.54 Å", "move_over_0.5_Å": "6 O and 2 In", "bonds_broken": "8 In–O and 1 Ge–O", "bonds_made": "8 In–O"}, "saddle": {"its_unstable_mode_moves_most": "O", "moving_O's_metals": "In at 1.96 Å (5 O), In at 2.01 Å (6 O), In at 2.53 Å (6 O)", "atoms_within_3.5_Å_of_the_moving_O_xyz": "O 0.00 0.00 0.00; In 0.06 0.92 1.74; In 0.70 -0.79 -1.71; O -2.21 0.02 1.19; In -1.07 -2.07 0.99; O -0.71 -2.30 -1.09; O 2.10 1.51 1.58; O 2.66 0.34 -1.66; In -3.02 1.11 -0.33; O 0.39 0.99 -3.15; O 2.22 -2.17 -1.21; In -0.26 2.76 -2.03", "imaginary_wavenumber_cm⁻¹": 196}, "end": {"metals_about_the_emptied_site": "In2Ge"}, "end_over_the_start_eV": {"r²SCAN": -1.15, "HSE06": -1.19, "DD-PBE0": -1.21, "HISS": -1.4, "HSE06, relaxed": -1.19}, "barrier_eV": {"r²SCAN": 0.69, "HSE06": 0.65, "DD-PBE0": 0.65, "HISS": 0.6, "HSE06, relaxed": 0.61}, "barrier's_range_across_methods": {"eV": 0.09, "percent_of_their_mean": 14}, "zero-point_change_eV": 0.01, "rates": {"100 °C": {"prefactor_THz": 8.4, "log10_of_the_rate_per_second": {"r²SCAN": 3.7, "HSE06": 4.1, "DD-PBE0": 4.1, "HISS": 4.9, "HSE06, relaxed": 4.7}, "range_in_decades": 1.2}, "250 °C": {"prefactor_THz": 9.7, "log10_of_the_rate_per_second": {"r²SCAN": 6.4, "HSE06": 6.7, "DD-PBE0": 6.7, "HISS": 7.3, "HSE06, relaxed": 7.1}, "range_in_decades": 0.9}, "400 °C": {"prefactor_THz": 10.0, "log10_of_the_rate_per_second": {"r²SCAN": 7.9, "HSE06": 8.1, "DD-PBE0": 8.2, "HISS": 8.6, "HSE06, relaxed": 8.4}, "range_in_decades": 0.7}}}, {"hop": "the vacancy moves", "saddles_on_the_way": 5, "at_the_highest": "a rearrangement on the way", "film's_change": {"furthest_move": "O by 1.98 Å", "move_over_0.5_Å": "14 O, 1 Ge and 2 In", "bonds_broken": "11 In–O and 2 Ge–O", "bonds_made": "8 In–O and 1 Ge–O"}, "saddle": {"its_unstable_mode_moves_most": "In", "moving_O's_metals": "In at 2.10 Å (5 O), In at 2.12 Å (6 O), Ge at 2.29 Å (5 O)", "atoms_within_3.5_Å_of_the_moving_O_xyz": "O 0.00 0.00 0.00; In 0.81 -1.75 0.85; In 0.94 1.86 0.39; Ge -0.95 0.65 -1.98; O -2.37 -0.02 -1.12; O -0.20 2.17 -1.52; O -0.14 -0.65 -2.80; In -2.31 -1.80 -0.05; O 2.84 1.03 0.23; O -0.47 -1.57 2.60; O -0.78 -3.05 0.40; O -0.99 1.14 3.01", "imaginary_wavenumber_cm⁻¹": 77}, "end": {"metals_about_the_emptied_site": "In4"}, "end_over_the_start_eV": {"r²SCAN": 0.25, "HSE06": 0.27, "DD-PBE0": 0.26, "HISS": 0.2, "HSE06, relaxed": 0.28}, "barrier_eV": {"r²SCAN": 0.93, "HSE06": 0.92, "DD-PBE0": 0.91, "HISS": 0.85, "HSE06, relaxed": 0.92}, "barrier's_range_across_methods": {"eV": 0.09, "percent_of_their_mean": 9}, "zero-point_change_eV": 0.01, "other_saddles_that_slow_it": [{"over_r²SCAN's_highest_eV": {"r²SCAN": -0.06, "HSE06": 0.02, "DD-PBE0": 0.02, "HISS": 0.09}, "imaginary_wavenumber_cm⁻¹": 128, "zero-point_change_eV": 0.0, "prefactor_THz": {"100 °C": 1.7, "250 °C": 1.8, "400 °C": 1.9}}], "rates": {"100 °C": {"prefactor_THz": 3.0, "log10_of_the_rate_per_second": {"r²SCAN": -0.3, "HSE06": -0.6, "DD-PBE0": -0.5, "HISS": -0.5, "HSE06, relaxed": -0.6}, "range_in_decades": 0.4}, "250 °C": {"prefactor_THz": 3.3, "log10_of_the_rate_per_second": {"r²SCAN": 3.3, "HSE06": 3.1, "DD-PBE0": 3.1, "HISS": 3.1, "HSE06, relaxed": 3.1}, "range_in_decades": 0.3}, "400 °C": {"prefactor_THz": 3.4, "log10_of_the_rate_per_second": {"r²SCAN": 5.3, "HSE06": 5.1, "DD-PBE0": 5.1, "HISS": 5.2, "HSE06, relaxed": 5.1}, "range_in_decades": 0.2}}, "notes": ["Its rates count the other saddle given too, while the barrier and the prefactor beside them are those of r²SCAN's highest alone. A height over it is from single points at both saddles, as the search left them, with spin tested only at a narrow gap. Relaxed HSE06 takes HSE06's."]}, {"hop": "the vacancy moves", "saddles_on_the_way": 5, "film's_change": {"furthest_move": "O by 3.33 Å", "move_over_0.5_Å": "13 O, 1 Ge and 5 In", "bonds_broken": "9 In–O and 2 Ge–O", "bonds_made": "9 In–O and 1 Ge–O"}, "saddle": {"its_unstable_mode_moves_most": "O", "moving_O's_metals": "In at 2.04 Å (5 O), In at 2.15 Å (6 O), In at 2.51 Å (7 O)", "atoms_within_3.5_Å_of_the_moving_O_xyz": "O 0.00 0.00 0.00; In -1.31 -0.90 1.28; In 1.78 0.33 -1.15; In 0.59 1.70 1.74; O -1.50 1.14 1.92; O 0.53 1.64 -2.17; In -1.35 0.90 -2.28; O 1.45 -1.59 -2.07; O 2.28 1.97 0.25; O -0.42 3.14 0.55; O -0.54 -2.87 1.44; In -0.42 -2.68 -2.15", "imaginary_wavenumber_cm⁻¹": 139}, "end": {"metals_about_the_emptied_site": "In4"}, "end_over_the_start_eV": {"r²SCAN": -0.33, "HSE06": -0.34, "DD-PBE0": -0.35, "HISS": -0.43, "HSE06, relaxed": -0.35}, "barrier_eV": {"r²SCAN": 1.14, "HSE06": 1.16, "DD-PBE0": 1.16, "HISS": 1.17}, "barrier's_range_across_methods": {"eV": 0.03, "percent_of_their_mean": 3}, "zero-point_change_eV": 0.0, "rates": {"100 °C": {"prefactor_THz": 8.4, "log10_of_the_rate_per_second": {"r²SCAN": -2.5, "HSE06": -2.8, "DD-PBE0": -2.8, "HISS": -2.9}, "range_in_decades": 0.5}, "250 °C": {"prefactor_THz": 9.2, "log10_of_the_rate_per_second": {"r²SCAN": 2.0, "HSE06": 1.7, "DD-PBE0": 1.8, "HISS": 1.7}, "range_in_decades": 0.3}, "400 °C": {"prefactor_THz": 9.6, "log10_of_the_rate_per_second": {"r²SCAN": 4.4, "HSE06": 4.3, "DD-PBE0": 4.3, "HISS": 4.2}, "range_in_decades": 0.3}}, "notes": ["At the saddle, relaxing in HSE06 led to another structure, with a move of 0.6 Å, so that has no value."]}]}], "note_on_the_runs": "A run of rough relaxations has up to four, with the time of all and the steps of the longest.", "run_times": ["rough r²SCAN relaxations of a search, in our DFT code, 7 runs (154 atoms): 127 to 727 s each on 4 vCPUs (AMD EPYC, Intel Xeon).", "rough r²SCAN bands, with their saddles and descents, in our DFT code, 49 runs (154 atoms): 125 to 5,397 s each on 4 vCPUs (AMD EPYC, Intel Xeon).", "r²SCAN saddle search and single point, in our DFT code, 3 runs (154 atoms): 182 to 195 s each on 8 vCPUs (AMD EPYC).", "single points in HSE06, DD-PBE0, HISS, with the search for lower states, in our DFT code, 6 runs (154 atoms): 35 to 49 s each on one H100.", "HSE06 saddle search and single point, in our DFT code, 3 runs (154 atoms): 27 to 88 s each on one H100.", "r²SCAN relaxation and single point, in our DFT code, 4 runs (154 atoms): 153 to 500 s each on 8 vCPUs (AMD EPYC, Intel Xeon).", "HSE06 relaxation and single point, in our DFT code, 3 runs (154 atoms): 21 to 29 s each on one H100.", "the whole cell's rough r²SCAN force constants, by finite differences, in our DFT code, 5 runs (154 atoms): 140 to 171 s each on one H100.", "single points in r²SCAN, HSE06, DD-PBE0, HISS, with the search for lower states, in our DFT code, 2 runs (154 atoms): 37 to 43 s each on one H100."]}